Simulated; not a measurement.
{"material": "Fm-3m TiC(100) on P4₂/nmc ZrO₂(100)", "family": "metals on semiconductors and insulators", "design": {"substrate": "ZrO2 P4_2/nmc", "film": "TiC", "fit": 1}, "method": "One abrupt interface between two stoichiometric slabs in vacuum, at 0 K, with the film strained to the substrate. Indices are on the axes of each space group's standard setting. Each crystal was relaxed beforehand in r²SCAN+rVV10 in VASP. The learned potential PET-MAD ranked its faces and endings, and with D3 chose the arrangement, and but for magnetic metals and some other magnets set the film's thinning and inner displacements and each slab's far face, which DFT holds as they are. r²SCAN+rVV10 in our DFT code (PAW, 480 eV, dipole correction) relaxed up to 6 Å on each side of the interface, and the same atoms of each slab alone, for up to three pairs of endings. The values are those of the pair with the highest work of separation less the cost of its two cuts, which is the potential's less what the bare slabs gain in DFT. Band edges are those of the unstrained bulk crystals in HSE06, plus any spin–orbit shift from r²SCAN in VASP, lined up by the atoms' potentials in each slab's middle, and followed to the interface along any field there.", "check_against_measurements": {"summary": "The barriers were compared with published measurements on 249 pairs, whatever face was measured and with a pair's two barriers related by its measured gap, and were 0.45 eV off for electrons and 0.53 for holes (root mean square), with the largest misses on wide gaps. Their differences between two substrates under one metal beat predicting none, though for electrons only narrowly without the gaps of over 5 eV, but those between two metals on one substrate didn't: they were 0.44 eV off against 0.38, though 70% of those measured at 0.2 eV or more had the right sign. The works were compared with those of 62 pairs, mostly from liquid drops on ceramics or glass and then raised by 28% (the median by which the solid metals' calculated surface energies exceed their liquids' measured surface tensions), and were 0.76 J/m² too high on average, most of all on nitrides, SiC and diamond, and their differences were worse than predicting none (1.04 against 0.54 J/m²). The dipole is unchecked. Where two metals' barriers were calculated to differ by 0.65 eV or more, the measured difference was typically a third of that, so a ranking of metals is the calculation's, and may not hold in real contacts. The 25 electron barriers that were calculated at 0.6 eV or less, with 1.5 eV or more for holes, were 0.5 eV too low on average. About a fifth of the library was added after this comparison: most of its magnets, ordered alloys and semimetals, every crystal of over 24 atoms, and those with Pr, Nd or a noble gas. Eleven electron barriers with those metals, seven of them Cr's, were then 0.77 eV off, or 0.43 without Cr on BN, which was 2.2 eV too low. Three more were stopped unfinished.", "properties": {"electron barrier": {"bar": "missed, with an error in a change of substrate of 0.63 eV, against a bar of 0.40 and 1.31 for predicting no change", "least_change_taken_as_resolved": "0.65 eV"}, "hole barrier": {"bar": "missed, with an error in a change of substrate of 0.80 eV, against a bar of 0.40 and 1.71 for predicting no change", "least_change_taken_as_resolved": "0.8 eV"}}, "failed": {"a barrier's change between two metals on one substrate": "an error of 0.44 eV, against a bar of 0.40 and 0.38 for predicting no change", "work of separation": "an error in a change of 1.04 J/m², against a bar of 0.45 and 0.54 for predicting no change"}}, "warnings": ["Nothing tests how far the two crystals would react in time, or whether this interface could be grown. Other faces, endings or oxygen contents can give very different values."], "caution": "Some of these results are doubtful; see the notes after them.", "substrate": {"formula": "ZrO2", "space_group": "P4_2/nmc", "lattice_lengths_A": [3.596, 3.596, 5.201], "face": "(100)", "cells_in_the_ending": 1, "outer_planes_before_relaxing": "ZrO₂, ZrO₂ at 1.8 Å", "on_the_relaxed_bare_face": "each element's outermost atom lies at a depth of 0.0 Å for O and 0.3 Å for Zr", "hse06_gap_eV": 5.69, "r2scan_rvv10_gap_without_spin_orbit_coupling_eV": 4.58, "spin_orbit_coupling_included": true, "bare_ionisation_energy_eV": 7.11, "bare_electron_affinity_eV": 1.42}, "film": {"formula": "TiC", "space_group": "Fm-3m", "lattice_lengths_A": [4.326, 4.326, 4.326], "face": "(100)", "cells_in_the_ending": 1, "outer_planes_before_relaxing": "TiC, TiC at 2.2 Å", "on_the_relaxed_bare_face": "each element's outermost atom lies at a depth of 0.0 Å for C and 0.1 Å for Ti", "note": "The lattice lengths are the unstrained crystal's, and the bare levels the strained film's.", "bare_work_function_eV": 4.54}, "fit": "6 cells of TiC(100) on 3 of ZrO₂(100), with [011] along [011], in 56.1 Å² and 171 atoms; the film is strained by +3.5% and −3.5% in the plane and +0.1% along its normal", "values": {"electron_barrier_eV": 2.3, "hole_barrier_eV": 3.39, "work_of_separation_J_per_m2": 1.31, "shortest_distance_across_A": 1.98, "interface_dipole_eV": 0.83}, "standard_errors": {}, "definitions": {"electron_barrier_eV": "The substrate's conduction edge less the Fermi level.", "hole_barrier_eV": "The Fermi level less the substrate's valence edge.", "work_of_separation_J_per_m2": "The energy to part the interface into two relaxed slabs, with the film still strained.", "shortest_distance_across_A": "The shortest distance between an atom of the substrate and one of the film.", "interface_dipole_eV": "How far joining raises the film's levels against the substrate's, from where a common vacuum level puts them."}, "search": ["the learned potential PET-MAD, with D3's dispersion, relaxed 32 placings, and has a work of separation of 1.59 J/m² for this one", "ZrO₂ ends, before relaxing and in one cell of its face, in ZrO₂, ZrO₂ at 1.8 Å", "TiC ends, before relaxing and in one cell of its face, in TiC, TiC at 2.2 Å"], "other_endings": [], "bonding": "shortest distance across 1.98 Å (Ti–O, the film's atom first); contacts within 1.17 times their covalent radii and 0.7 Å of both atoms' shortest: Ti–O 10.7 per nm² at 1.98–2.59 Å, C–Zr 5.3 per nm² at 2.22–2.54 Å, Ti–Zr 3.6 per nm² at 3.05–3.10 Å", "structure": {"cell_A": [[3.596, 5.201, 0.0], [-7.192, 5.201, 0.0], [0.0, 0.0, 44.8]], "symbols": "Zr O O Zr O O Zr O O Zr O O Zr O O Zr O O Zr O O Zr O O Zr O O Zr O O Zr O O Zr O O Zr O O Zr O O Zr O O Zr O O Zr O O Zr O O Zr O O Zr O O Zr O O Zr O O Zr O O Zr O O Zr O O Zr O O Zr O O Zr O O Zr O O Zr O O Zr O O Zr O O Zr O O Ti C Ti C Ti C Ti C Ti C Ti C Ti C Ti C Ti C Ti C Ti C Ti C Ti C Ti C Ti C Ti C Ti C Ti C Ti C Ti C Ti C Ti C Ti C Ti C Ti C Ti C Ti C Ti C Ti C Ti C Ti C Ti C Ti C Ti C Ti C Ti C", "substrate_atoms": 99, "positions_from_the_learned_potential_A": [[-3.6, 7.31, 7.12], [-1.8, 6.18, 6.78], [-1.8, 8.63, 6.83], [-1.8, 4.76, 8.38], [-3.59, 5.95, 8.64], [-3.6, 8.59, 8.67], [-3.59, 7.75, 10.6], [-1.8, 6.8, 10.6], [-5.4, 4.19, 10.45], [-1.8, 5.2, 12.29], [-3.6, 6.24, 12.29], [-3.6, 8.84, 12.29], [-3.6, 7.8, 14.09], [-1.8, 6.76, 14.09], [-5.39, 4.16, 14.09], [-1.8, 5.2, 15.89], [-3.6, 6.24, 15.89], [-3.6, 8.84, 15.89], [-3.6, 7.8, 17.68], [-1.8, 6.76, 17.68], [-5.39, 4.16, 17.68], [-1.8, 5.2, 19.48], [-3.6, 6.24, 19.48], [-3.6, 8.84, 19.48], [-3.63, 7.78, 21.24], [-1.84, 6.69, 21.33], [-5.31, 4.17, 21.29], [-1.86, 5.22, 22.93], [-3.75, 6.13, 23.01], [-3.14, 8.55, 23.16], [-3.94, 7.38, 24.72], [-2.06, 6.74, 25.0], [-4.52, 4.31, 25.11], [-0.0, 2.11, 7.12], [-5.39, 6.18, 6.78], [1.8, 3.43, 6.83], [-5.39, 4.76, 8.38], [0.0, 0.75, 8.64], [-0.0, 3.39, 8.67], [0.0, 2.55, 10.6], [-5.39, 6.8, 10.6], [1.8, 4.19, 10.45], [-5.39, 5.2, 12.29], [0.0, 1.04, 12.29], [0.0, 3.64, 12.29], [0.0, 2.6, 14.09], [-5.39, 6.76, 14.09], [1.8, 4.16, 14.09], [-5.39, 5.2, 15.89], [0.0, 1.04, 15.89], [0.0, 3.64, 15.89], [0.0, 2.6, 17.68], [-5.39, 6.76, 17.68], [1.8, 4.16, 17.68], [-5.39, 5.2, 19.48], [0.0, 1.04, 19.48], [0.0, 3.64, 19.48], [-0.03, 2.52, 21.26], [-5.41, 6.81, 21.19], [1.89, 4.14, 21.37], [-5.52, 5.0, 23.26], [-0.1, 0.81, 22.83], [-0.1, 3.73, 23.01], [0.19, 3.15, 25.01], [-5.86, 6.6, 24.77], [2.2, 3.94, 24.77], [-0.0, 7.31, 7.12], [1.8, 6.18, 6.78], [-1.8, 3.43, 6.83], [1.8, 4.76, 8.38], [0.0, 5.95, 8.64], [-3.6, 3.39, 8.67], [0.0, 7.75, 10.6], [-1.8, 1.6, 10.6], [-1.8, 4.19, 10.45], [1.8, 5.2, 12.29], [0.0, 6.24, 12.29], [-3.6, 3.64, 12.29], [-3.6, 2.6, 14.09], [-1.8, 1.56, 14.09], [-1.8, 4.16, 14.09], [1.8, 5.2, 15.89], [0.0, 6.24, 15.89], [-3.6, 3.64, 15.89], [-3.6, 2.6, 17.68], [-1.8, 1.56, 17.68], [-1.8, 4.16, 17.68], [1.8, 5.2, 19.48], [0.0, 6.24, 19.48], [-3.6, 3.64, 19.48], [-3.62, 2.64, 21.28], [-1.85, 1.56, 21.23], [-1.81, 4.15, 21.23], [1.69, 5.21, 23.07], [-0.05, 6.35, 22.99], [-3.34, 3.61, 23.09], [-0.17, 7.58, 24.83], [-1.73, 2.54, 25.12], [0.08, 5.27, 25.2], [-2.62, 9.23, 37.92], [2.48, 3.6, 38.02], [2.48, 3.6, 35.83], [-2.62, 9.23, 35.85], [-2.62, 9.23, 33.69], [2.48, 3.6, 33.7], [2.48, 3.6, 31.53], [-2.62, 9.23, 31.53], [-2.59, 9.23, 29.37], [2.47, 3.6, 29.37], [2.52, 3.69, 27.31], [-2.66, 9.23, 27.22], [-0.22, 7.5, 37.92], [-2.32, 7.07, 38.02], [-2.32, 7.07, 35.83], [-0.22, 7.5, 35.85], [-0.22, 7.5, 33.69], [-2.32, 7.06, 33.7], [-2.32, 7.07, 31.53], [-0.22, 7.5, 31.53], [-0.23, 7.5, 29.38], [-2.31, 7.06, 29.36], [-2.31, 7.01, 27.24], [-0.22, 7.51, 27.17], [2.18, 5.77, 37.92], [0.08, 5.33, 38.02], [0.08, 5.33, 35.83], [2.18, 5.76, 35.85], [2.18, 5.77, 33.69], [0.08, 5.33, 33.7], [0.08, 5.33, 31.53], [2.18, 5.76, 31.54], [2.16, 5.78, 29.4], [0.08, 5.33, 29.39], [0.08, 5.32, 27.17], [2.2, 5.77, 27.28], [-4.41, 6.63, 37.92], [0.68, 1.0, 38.02], [0.68, 1.0, 35.83], [-4.42, 6.63, 35.85], [-4.41, 6.63, 33.69], [0.68, 1.0, 33.7], [0.68, 1.0, 31.53], [-4.41, 6.63, 31.52], [-4.4, 6.63, 29.36], [-6.5, 6.21, 29.35], [-6.52, 6.16, 27.27], [-4.37, 6.7, 27.13], [-2.02, 4.9, 37.92], [-4.11, 4.47, 38.02], [-4.12, 4.47, 35.83], [-2.02, 4.9, 35.85], [-2.02, 4.9, 33.69], [-4.11, 4.46, 33.7], [-4.12, 4.47, 31.52], [-2.02, 4.9, 31.54], [-2.03, 4.89, 29.37], [-4.13, 4.47, 29.35], [-4.14, 4.49, 27.1], [-2.05, 4.86, 27.26], [0.38, 3.16, 37.92], [-1.72, 2.73, 38.02], [-1.72, 2.73, 35.83], [0.38, 3.16, 35.85], [0.38, 3.16, 33.69], [-1.72, 2.73, 33.7], [-1.72, 2.73, 31.53], [0.38, 3.16, 31.54], [0.37, 3.18, 29.39], [-1.72, 2.73, 29.39], [-1.76, 2.71, 27.26], [0.37, 3.15, 27.22]], "relaxed_positions_A": [[-3.6, 7.31, 7.12], [-1.8, 6.18, 6.78], [-1.8, 8.63, 6.83], [-1.8, 4.76, 8.38], [-3.59, 5.95, 8.64], [-3.6, 8.59, 8.67], [-3.59, 7.75, 10.6], [-1.8, 6.8, 10.6], [-5.4, 4.19, 10.45], [-1.8, 5.2, 12.29], [-3.6, 6.24, 12.29], [-3.6, 8.84, 12.29], [-3.6, 7.8, 14.09], [-1.8, 6.76, 14.09], [-5.39, 4.16, 14.09], [-1.8, 5.2, 15.89], [-3.6, 6.24, 15.89], [-3.6, 8.84, 15.89], [-3.6, 7.8, 17.68], [-1.8, 6.76, 17.68], [-5.39, 4.16, 17.68], [-1.8, 5.2, 19.48], [-3.6, 6.24, 19.48], [-3.6, 8.84, 19.48], [-3.63, 7.78, 21.25], [-1.83, 6.69, 21.33], [-5.31, 4.18, 21.3], [-1.86, 5.24, 22.94], [-3.78, 6.13, 23.0], [-3.15, 8.54, 23.17], [-3.95, 7.34, 24.72], [-2.05, 6.7, 24.94], [-4.54, 4.27, 25.14], [-0.0, 2.11, 7.12], [-5.39, 6.18, 6.78], [1.8, 3.43, 6.83], [-5.39, 4.76, 8.38], [0.0, 0.75, 8.64], [-0.0, 3.39, 8.67], [0.0, 2.55, 10.6], [-5.39, 6.8, 10.6], [1.8, 4.19, 10.45], [-5.39, 5.2, 12.29], [0.0, 1.04, 12.29], [0.0, 3.64, 12.29], [0.0, 2.6, 14.09], [-5.39, 6.76, 14.09], [1.8, 4.16, 14.09], [-5.39, 5.2, 15.89], [0.0, 1.04, 15.89], [0.0, 3.64, 15.89], [0.0, 2.6, 17.68], [-5.39, 6.76, 17.68], [1.8, 4.16, 17.68], [-5.39, 5.2, 19.48], [0.0, 1.04, 19.48], [0.0, 3.64, 19.48], [-0.03, 2.52, 21.27], [-5.41, 6.84, 21.12], [1.89, 4.15, 21.38], [-5.51, 4.96, 23.32], [-0.08, 0.82, 22.84], [-0.11, 3.74, 23.02], [0.2, 3.15, 25.0], [-5.86, 6.58, 24.8], [2.21, 3.9, 24.77], [-0.0, 7.31, 7.12], [1.8, 6.18, 6.78], [-1.8, 3.43, 6.83], [1.8, 4.76, 8.38], [0.0, 5.95, 8.64], [-3.6, 3.39, 8.67], [0.0, 7.75, 10.6], [-1.8, 1.6, 10.6], [-1.8, 4.19, 10.45], [1.8, 5.2, 12.29], [0.0, 6.24, 12.29], [-3.6, 3.64, 12.29], [-3.6, 2.6, 14.09], [-1.8, 1.56, 14.09], [-1.8, 4.16, 14.09], [1.8, 5.2, 15.89], [0.0, 6.24, 15.89], [-3.6, 3.64, 15.89], [-3.6, 2.6, 17.68], [-1.8, 1.56, 17.68], [-1.8, 4.16, 17.68], [1.8, 5.2, 19.48], [0.0, 6.24, 19.48], [-3.6, 3.64, 19.48], [-3.61, 2.66, 21.3], [-1.84, 1.56, 21.22], [-1.83, 4.15, 21.23], [1.71, 5.22, 23.09], [-0.03, 6.35, 22.99], [-3.36, 3.62, 23.11], [-0.14, 7.55, 24.84], [-1.72, 2.51, 25.13], [0.11, 5.26, 25.21], [-2.61, 9.22, 37.94], [2.49, 3.59, 38.04], [2.49, 3.59, 35.86], [-2.61, 9.22, 35.87], [-2.6, 9.22, 33.71], [2.49, 3.59, 33.72], [2.5, 3.59, 31.55], [-2.61, 9.22, 31.55], [-2.58, 9.23, 29.4], [2.48, 3.59, 29.4], [2.52, 3.67, 27.33], [-2.65, 9.22, 27.24], [-0.21, 7.49, 37.94], [-2.31, 7.06, 38.04], [-2.31, 7.06, 35.86], [-0.21, 7.49, 35.87], [-0.21, 7.49, 33.71], [-2.3, 7.06, 33.72], [-2.31, 7.05, 31.55], [-0.21, 7.49, 31.55], [-0.21, 7.49, 29.4], [-2.3, 7.05, 29.38], [-2.31, 7.02, 27.28], [-0.21, 7.49, 27.17], [2.19, 5.76, 37.94], [0.09, 5.32, 38.04], [0.09, 5.32, 35.86], [2.19, 5.76, 35.87], [2.19, 5.76, 33.71], [0.09, 5.32, 33.72], [0.09, 5.32, 31.55], [2.2, 5.76, 31.56], [2.18, 5.76, 29.41], [0.09, 5.32, 29.4], [0.08, 5.31, 27.19], [2.22, 5.75, 27.3], [-4.4, 6.62, 37.94], [0.69, 0.99, 38.04], [0.69, 0.99, 35.86], [-4.4, 6.62, 35.87], [-4.4, 6.62, 33.71], [0.69, 0.99, 33.72], [0.69, 0.99, 31.56], [-4.4, 6.62, 31.54], [-4.4, 6.62, 29.39], [-6.48, 6.2, 29.37], [-6.5, 6.17, 27.28], [-4.35, 6.68, 27.15], [-2.01, 4.89, 37.94], [-4.1, 4.46, 38.04], [-4.1, 4.46, 35.86], [-2.01, 4.89, 35.87], [-2.01, 4.89, 33.71], [-4.1, 4.46, 33.72], [-4.1, 4.46, 31.54], [-2.01, 4.89, 31.56], [-2.01, 4.88, 29.38], [-4.11, 4.45, 29.38], [-4.12, 4.47, 27.13], [-2.04, 4.86, 27.27], [0.39, 3.16, 37.94], [-1.71, 2.72, 38.04], [-1.71, 2.72, 35.86], [0.39, 3.16, 35.87], [0.39, 3.16, 33.71], [-1.71, 2.72, 33.72], [-1.71, 2.72, 31.56], [0.39, 3.15, 31.55], [0.39, 3.17, 29.42], [-1.71, 2.72, 29.4], [-1.73, 2.69, 27.28], [0.37, 3.14, 27.22]], "largest_force_eV_per_A": 0.025}, "notes_on_the_results": {"known_limit": "Against measurements of liquid metals on crystals with a gap, this method's works of separation did worse than predicting no change. They are those of ideal, clean faces, and can be many times the measured ones, above all on diamond, SiC and nitrides. ", "warnings": ["The joined cell has rearranged, moving an atom of O in ZrO₂ by 2.2 Å, and another search could end elsewhere."]}, "run_times": ["structure search with the learned potential PET-MAD and D3 (171 atoms): 335 s on 16 vCPUs (AMD EPYC).", "r²SCAN+rVV10 potentials and edges of a bulk crystal in our DFT code (6 atoms): 4 s on 16 vCPUs (AMD EPYC).", "HSE06 band edges of a bulk crystal in our DFT code (6 atoms): 6 s on 16 vCPUs (AMD EPYC).", "r²SCAN+rVV10 relaxation of a slab in our DFT code, 3 runs (72 to 171 atoms): 63 to 563 s each on 16 vCPUs (AMD EPYC, Intel Xeon).", "r²SCAN+rVV10 single point of a slab in our DFT code, 3 runs (72 to 171 atoms): 35 to 281 s each on 16 vCPUs (AMD EPYC, Intel Xeon)."]}